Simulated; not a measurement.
{"material": "C2/m Lu₂Si₂O₇(010) on P6₃/mmc SrCuAs(0001)", "family": "junctions of semiconductors and insulators", "design": {"substrate": "SrCuAs", "film": "Lu2Si2O7", "fit": 1}, "method": "One abrupt interface between two stoichiometric slabs in vacuum, at 0 K, with the film strained to the substrate. Indices are on the axes of each space group's standard setting. Each crystal was relaxed beforehand in r²SCAN+rVV10 in VASP. The learned potential PET-MAD ranked its faces and endings, and with D3 chose the arrangement, and but for magnetic metals and some other magnets set the film's thinning and inner displacements and each slab's far face, which DFT holds as they are. r²SCAN+rVV10 in our DFT code (PAW, 480 eV, dipole correction) relaxed up to 6 Å on each side of the interface, and the same atoms of each slab alone, for up to three pairs of endings. The values are those of the pair with the highest work of separation less the cost of its two cuts, which is the potential's less what the bare slabs gain in DFT. Band edges are those of the unstrained bulk crystals in HSE06, plus any spin–orbit shift from r²SCAN in VASP, lined up by the atoms' potentials in each slab's middle, and followed to the interface along any field there.", "check_against_measurements": {"summary": "The valence offsets were compared with published measurements on 103 pairs, whatever face was measured, and the conduction offsets on 40, many of them derived from measured gaps. They were 0.91 and 0.93 eV off (root mean square). Half of the valence offsets were within 0.38 eV, but 19 missed by over 1 eV, and the worst by 3.9 eV. Sorted afterwards, those with a face that is said to be made neutral by a partly filled plane, or with a warning of a field, did no better than predicting no change, and those with a gap of over 6 eV were about 1.2 eV off. The work and the dipole are unchecked. About a fifth of the library was added after this comparison: most of its magnets, ordered alloys and semimetals, every crystal of over 24 atoms, and those with Pr, Nd or a noble gas.", "properties": {"valence offset": {"bar": "missed, with a mean error in a change of 0.92 eV, against a bar of 0.35 and 1.76 for predicting no change", "least_change_taken_as_resolved": "0.95 eV"}, "conduction offset": {"bar": "missed, with a mean error in a change of 0.70 eV, against a bar of 0.35 and 1.42 for predicting no change", "least_change_taken_as_resolved": "0.95 eV"}}}, "known_limit": "Where our DFT code holds a lanthanide's 4f shell in the core, it uses pslibrary's PAW files with an added f projector. That projector was set by agreement with VASP, so a repeat in VASP isn't wholly independent.", "warnings": ["The 4f electrons of Lu are held in the core, as for a trivalent atom, by pslibrary's PAW files with an added f projector that was set by agreement with VASP.", "Nothing tests how far the two crystals would react in time, or whether this interface could be grown. Other faces, endings or oxygen contents can give very different values."], "caution": "Some of these results are doubtful; see the notes after them.", "substrate": {"formula": "SrCuAs", "space_group": "P6_3/mmc", "lattice_lengths_A": [4.242, 4.242, 8.512], "face": "(0001)", "cells_in_the_ending": 2, "outer_planes_before_relaxing": "Sr, Cu₂As₂ at 2.1 Å", "on_the_relaxed_bare_face": "each element's outermost atom lies at a depth of 0.0 Å for Sr, 1.6 Å for As and 1.7 Å for Cu", "hse06_gap_eV": 0.52, "r2scan_rvv10_gap_without_spin_orbit_coupling_eV": 0.11, "spin_orbit_coupling_included": true, "bare_ionisation_energy_eV": 1.93, "bare_electron_affinity_eV": 1.4}, "film": {"formula": "Lu2Si2O7", "space_group": "C2/m", "lattice_lengths_A": [6.701, 8.735, 4.699], "face": "(010)", "cells_in_the_ending": 1, "outer_planes_before_relaxing": "Lu, O₂ at 0.3 Å, Si₂O₃ at 1.7 Å", "on_the_relaxed_bare_face": "each element's outermost atom lies at a depth of 0.0 Å for O, 0.0 Å for Lu and 1.4 Å for Si", "note": "The lattice lengths are the unstrained crystal's, and the bare levels the strained film's.", "hse06_gap_eV": 6.72, "r2scan_rvv10_gap_without_spin_orbit_coupling_eV": 5.47, "spin_orbit_coupling_included": true, "bare_ionisation_energy_eV": 6.64, "bare_electron_affinity_eV": -0.09}, "fit": "3 cells of Lu₂Si₂O₇(010) on 6 of SrCuAs(0001), with [101] along [01-10], in 93.5 Å² and 273 atoms; the film is strained by +4.7% and −3.3% in the plane and −1.9% along its normal", "values": {"valence_offset_eV": -5.12, "conduction_offset_eV": 1.08, "work_of_separation_J_per_m2": 1.46, "shortest_distance_across_A": 2.37, "interface_dipole_eV": -0.41, "alignment": "straddling (type I), with the lower conduction edge in SrCuAs and the higher valence edge in SrCuAs"}, "standard_errors": {}, "definitions": {"valence_offset_eV": "The film's valence edge less the substrate's.", "conduction_offset_eV": "The film's conduction edge less the substrate's.", "work_of_separation_J_per_m2": "The energy to part the interface into two relaxed slabs, with the film still strained.", "shortest_distance_across_A": "The shortest distance between an atom of the substrate and one of the film.", "interface_dipole_eV": "How far joining raises the film's levels against the substrate's, from where a common vacuum level puts them."}, "search": ["the learned potential PET-MAD, with D3's dispersion, relaxed 32 placings, and has a work of separation of 1.57 J/m² for this one", "SrCuAs(0001) is made neutral by a partly filled outer plane, and ends, before relaxing and in 2 cells of its face, in Sr, Cu₂As₂ at 2.1 Å", "Lu₂Si₂O₇ ends, before relaxing and in one cell of its face, in Lu, O₂ at 0.3 Å, Si₂O₃ at 1.7 Å"], "other_endings": [], "bonding": "shortest distance across 2.37 Å (O–Sr, the film's atom first); contacts within 1.17 times their covalent radii and 0.7 Å of both atoms' shortest: O–Sr 9.6 per nm² at 2.37–2.85 Å, Lu–Cu 4.3 per nm² at 2.94–3.61 Å, Lu–As 4.3 per nm² at 2.98–3.19 Å, Si–Sr 3.2 per nm² at 3.01–3.11 Å", "structure": {"cell_A": [[-6.363, -3.674, 0.0], [6.363, -11.021, 0.0], [0.0, 0.0, 60.48]], "symbols": "Sr Cu As Cu As Sr Sr Cu As Cu As Sr Sr Cu As Cu As Sr Sr Cu As Cu As Sr Sr Cu As Cu As Sr Sr Cu As Cu As Sr Sr Cu As Cu As Sr Sr Cu As Cu As Sr Sr Cu As Cu As Sr Sr Cu As Cu As Sr Sr Cu As Cu As Sr Sr Cu As Cu As Sr Sr Cu As Cu As Sr Sr Cu As Cu As Sr Sr Cu As Cu As Sr Sr Cu As Cu As Sr Sr Cu As Cu As Sr Sr Cu As Cu As Sr Lu O O Si Si O O O O O Lu Lu O O Si Si O O O O O Lu Lu O O Si Si O O O O O Lu Lu O O Si Si O O O O O Lu Lu O O Si Si O O O O O Lu Lu O O Si Si O O O O O Lu Lu O O Si Si O O O O O Lu Lu O O Si Si O O O O O Lu Lu O O Si Si O O O O O Lu Lu O O Si Si O O O O O Lu Lu O O Si Si O O O O O Lu Lu O O Si Si O O O O O Lu Lu O O Si Si O O O O O Lu Lu O O Si Si O O O O O Lu Lu O O Si Si O O O O O Lu", "substrate_atoms": 108, "positions_from_the_learned_potential_A": [[-2.06, -10.98, 7.15], [-0.06, -4.93, 8.84], [2.1, -6.14, 8.83], [-2.07, -8.54, 8.98], [0.01, -9.79, 8.97], [4.23, -7.35, 11.05], [0.01, -7.34, 11.01], [2.12, -6.12, 13.14], [-0.0, -4.9, 13.14], [-0.0, -9.8, 13.14], [-2.12, -8.57, 13.14], [-2.12, -11.02, 15.27], [-0.0, -7.35, 15.27], [-0.0, -4.9, 17.4], [2.12, -6.12, 17.4], [-2.12, -8.57, 17.4], [-0.0, -9.8, 17.4], [-2.12, -11.02, 19.52], [-0.0, -7.35, 19.52], [2.12, -6.12, 21.65], [-0.0, -4.9, 21.65], [-0.0, -9.8, 21.65], [-2.12, -8.57, 21.65], [-2.12, -11.02, 23.78], [-0.0, -7.35, 23.78], [-0.0, -4.9, 25.91], [2.12, -6.12, 25.91], [-2.12, -8.57, 25.91], [-0.0, -9.8, 25.91], [-2.12, -11.01, 28.04], [-0.0, -7.34, 28.02], [2.19, -6.09, 30.16], [0.07, -4.92, 30.01], [-0.06, -9.83, 30.09], [-2.16, -8.5, 30.21], [0.09, -7.42, 31.94], [-4.18, -7.31, 7.15], [-2.18, -1.26, 8.84], [-0.03, -2.46, 8.83], [-4.19, -4.87, 8.98], [-2.11, -6.12, 8.97], [2.11, -3.68, 11.05], [-2.11, -3.67, 11.01], [-0.0, -2.45, 13.14], [-2.12, -1.22, 13.14], [-2.12, -6.12, 13.14], [-4.24, -4.9, 13.14], [2.12, -3.67, 15.27], [-2.12, -3.67, 15.27], [-2.12, -1.22, 17.4], [-0.0, -2.45, 17.4], [-4.24, -4.9, 17.4], [-2.12, -6.12, 17.4], [2.12, -3.67, 19.52], [-2.12, -3.67, 19.52], [-0.0, -2.45, 21.65], [-2.12, -1.22, 21.65], [-2.12, -6.12, 21.65], [-4.24, -4.9, 21.65], [2.12, -3.67, 23.78], [-2.12, -3.67, 23.78], [-2.12, -1.22, 25.91], [-0.0, -2.45, 25.91], [-4.24, -4.9, 25.91], [-2.12, -6.12, 25.91], [-4.17, -7.33, 28.05], [-2.17, -3.73, 28.05], [0.06, -2.43, 29.7], [-2.17, -1.31, 30.03], [-2.17, -6.01, 30.23], [-4.29, -4.84, 30.28], [-0.47, -2.8, 32.3], [0.06, -14.66, 7.15], [2.06, -8.61, 8.84], [4.22, -9.81, 8.83], [0.06, -12.21, 8.98], [2.13, -13.46, 8.97], [6.35, -11.03, 11.05], [2.13, -11.01, 11.01], [4.24, -9.8, 13.14], [2.12, -8.57, 13.14], [2.12, -13.47, 13.14], [-0.0, -12.25, 13.14], [0.0, 0.0, 15.27], [2.12, -11.02, 15.27], [2.12, -8.57, 17.4], [4.24, -9.8, 17.4], [-0.0, -12.25, 17.4], [2.12, -13.47, 17.4], [0.0, 0.0, 19.52], [2.12, -11.02, 19.52], [4.24, -9.8, 21.65], [2.12, -8.57, 21.65], [2.12, -13.47, 21.65], [-0.0, -12.25, 21.65], [0.0, 0.0, 23.78], [2.12, -11.02, 23.78], [2.12, -8.57, 25.91], [4.24, -9.8, 25.91], [-0.0, -12.25, 25.91], [2.12, -13.47, 25.91], [0.0, -14.65, 28.03], [2.1, -11.04, 28.0], [4.3, -9.89, 30.02], [2.2, -8.59, 30.05], [2.06, -13.48, 30.11], [-0.07, -12.22, 30.18], [2.22, -10.98, 32.02], [3.32, -9.36, 53.32], [-1.58, -9.69, 53.33], [1.86, -7.8, 53.33], [1.57, -7.0, 51.97], [-1.3, -10.49, 51.97], [0.13, -11.2, 51.93], [2.53, -5.66, 51.82], [4.09, -8.16, 51.81], [1.64, -7.95, 50.61], [-1.38, -9.55, 50.6], [3.32, -9.36, 50.14], [0.13, -8.74, 49.26], [1.78, -5.27, 48.85], [4.85, -8.55, 48.85], [-1.59, -11.27, 47.53], [1.86, -6.22, 47.53], [3.32, -6.9, 47.53], [-0.6, -9.99, 47.53], [0.87, -7.5, 47.53], [4.87, -8.52, 46.18], [1.76, -5.3, 46.18], [0.13, -8.75, 45.86], [-3.05, -8.13, 44.9], [-1.42, -9.59, 44.59], [1.69, -7.9, 44.59], [1.59, -6.98, 43.24], [-1.32, -10.51, 43.24], [0.14, -11.19, 43.24], [2.58, -5.71, 43.24], [4.05, -8.11, 43.24], [1.69, -7.91, 41.9], [-1.42, -9.58, 41.9], [-3.05, -8.13, 41.58], [0.13, -8.75, 40.62], [1.76, -5.3, 40.3], [4.88, -8.51, 40.31], [-1.59, -11.27, 38.96], [1.86, -6.22, 38.96], [3.32, -6.9, 38.96], [-0.6, -9.99, 38.95], [0.87, -7.5, 38.96], [4.82, -8.55, 37.62], [1.8, -5.26, 37.62], [0.16, -8.75, 37.29], [-3.09, -7.95, 36.33], [-1.47, -9.38, 36.0], [1.62, -7.87, 35.87], [1.66, -6.91, 34.57], [-1.19, -10.35, 34.75], [0.38, -10.75, 34.94], [2.51, -5.53, 34.68], [4.37, -8.08, 34.73], [2.15, -7.7, 33.23], [-1.48, -9.76, 33.25], [-3.22, -8.11, 32.94], [-3.05, -3.24, 53.32], [4.78, -10.91, 53.33], [1.86, -12.7, 53.33], [1.57, -11.9, 51.97], [5.06, -11.72, 51.97], [0.13, -1.4, 51.93], [2.53, -10.56, 51.82], [-2.27, -2.03, 51.81], [1.64, -12.85, 50.61], [4.99, -10.77, 50.6], [-3.05, -3.24, 50.14], [0.13, -13.64, 49.26], [1.78, -10.17, 48.85], [-1.52, -2.42, 48.85], [-1.59, -1.47, 47.53], [1.86, -11.12, 47.53], [3.32, -11.8, 47.53], [5.76, -11.22, 47.53], [0.87, -12.39, 47.53], [-1.49, -2.4, 46.18], [1.76, -10.2, 46.18], [0.13, -13.64, 45.86], [3.32, -9.36, 44.9], [4.94, -10.81, 44.59], [1.69, -12.8, 44.59], [1.59, -11.88, 43.24], [5.04, -11.73, 43.24], [0.14, -1.39, 43.24], [2.58, -10.61, 43.24], [-2.31, -1.98, 43.24], [1.69, -12.81, 41.9], [4.94, -10.81, 41.9], [3.32, -9.36, 41.58], [0.13, -13.64, 40.62], [1.76, -10.2, 40.3], [-1.49, -2.39, 40.31], [-1.59, -1.47, 38.96], [1.86, -11.12, 38.96], [3.32, -11.8, 38.96], [5.76, -11.22, 38.95], [0.87, -12.39, 38.96], [-1.54, -2.41, 37.6], [1.84, -10.15, 37.62], [0.09, -13.69, 37.29], [3.34, -9.34, 36.21], [5.01, -10.79, 35.84], [1.65, -12.84, 36.08], [1.54, -11.89, 34.79], [4.68, -11.49, 34.35], [-0.07, -1.24, 34.21], [2.82, -10.89, 34.69], [-2.38, -2.03, 34.16], [1.38, -12.76, 33.44], [4.61, -10.43, 33.08], [4.24, -8.31, 32.54], [-3.05, -8.13, 53.32], [-1.58, -4.79, 53.33], [-4.51, -6.58, 53.33], [-4.79, -5.78, 51.97], [-1.3, -5.59, 51.97], [0.13, -6.3, 51.93], [-3.83, -4.43, 51.82], [-2.27, -6.93, 51.81], [1.64, -3.05, 50.61], [-1.38, -4.65, 50.6], [-3.05, -8.13, 50.14], [0.13, -3.85, 49.26], [-4.58, -4.05, 48.85], [-1.52, -7.32, 48.85], [-1.59, -6.37, 47.53], [-4.5, -5.0, 47.53], [-3.04, -5.68, 47.53], [-0.6, -5.1, 47.53], [0.87, -2.6, 47.53], [-1.49, -7.29, 46.18], [-4.6, -4.07, 46.18], [0.13, -3.85, 45.86], [-3.05, -3.24, 44.9], [-1.42, -4.69, 44.59], [1.69, -3.0, 44.59], [-4.77, -5.76, 43.24], [-1.32, -5.61, 43.24], [0.14, -6.29, 43.24], [-3.78, -4.48, 43.24], [-2.31, -6.88, 43.24], [1.69, -3.01, 41.9], [-1.42, -4.68, 41.9], [-3.05, -3.24, 41.58], [0.13, -3.85, 40.62], [-4.61, -4.08, 40.3], [-1.49, -7.29, 40.31], [-1.59, -6.37, 38.96], [-4.5, -5.0, 38.96], [-3.04, -5.68, 38.96], [-0.6, -5.1, 38.95], [0.87, -2.6, 38.96], [-1.5, -7.26, 37.6], [-4.53, -4.05, 37.61], [0.08, -3.87, 37.3], [-3.04, -3.21, 36.24], [-1.34, -4.69, 35.8], [1.45, -2.9, 35.96], [-5.04, -5.67, 34.61], [-1.35, -5.58, 34.43], [0.14, -6.31, 34.21], [-3.99, -4.43, 34.69], [-2.27, -6.94, 34.49], [1.64, -2.98, 33.35], [-1.75, -4.69, 33.15], [-3.65, -3.41, 32.89]], "relaxed_positions_A": [[-2.06, -10.98, 7.15], [-0.06, -4.93, 8.84], [2.1, -6.14, 8.83], [-2.07, -8.54, 8.98], [0.01, -9.79, 8.97], [4.23, -7.35, 11.05], [0.01, -7.34, 11.01], [2.12, -6.12, 13.14], [0.0, -4.9, 13.14], [0.0, -9.8, 13.14], [-2.12, -8.57, 13.14], [-2.12, -11.02, 15.27], [0.0, -7.35, 15.27], [0.0, -4.9, 17.4], [2.12, -6.12, 17.4], [-2.12, -8.57, 17.4], [0.0, -9.8, 17.4], [-2.12, -11.02, 19.52], [0.0, -7.35, 19.52], [2.12, -6.12, 21.65], [0.0, -4.9, 21.65], [0.0, -9.8, 21.65], [-2.12, -8.57, 21.65], [-2.12, -11.02, 23.78], [0.0, -7.35, 23.78], [0.0, -4.9, 25.91], [2.12, -6.12, 25.91], [-2.12, -8.57, 25.91], [0.0, -9.8, 25.91], [-2.11, -11.01, 28.04], [0.01, -7.34, 28.02], [2.21, -6.08, 30.26], [0.08, -4.91, 30.03], [-0.06, -9.82, 30.15], [-2.13, -8.49, 30.22], [0.1, -7.39, 31.94], [-4.18, -7.31, 7.15], [-2.18, -1.26, 8.84], [-0.03, -2.46, 8.83], [-4.19, -4.87, 8.98], [-2.11, -6.12, 8.97], [2.11, -3.68, 11.05], [-2.11, -3.67, 11.01], [0.0, -2.45, 13.14], [-2.12, -1.22, 13.14], [-2.12, -6.12, 13.14], [-4.24, -4.9, 13.14], [2.12, -3.67, 15.27], [-2.12, -3.67, 15.27], [-2.12, -1.22, 17.4], [0.0, -2.45, 17.4], [-4.24, -4.9, 17.4], [-2.12, -6.12, 17.4], [2.12, -3.67, 19.52], [-2.12, -3.67, 19.52], [0.0, -2.45, 21.65], [-2.12, -1.22, 21.65], [-2.12, -6.12, 21.65], [-4.24, -4.9, 21.65], [2.12, -3.67, 23.78], [-2.12, -3.67, 23.78], [-2.12, -1.22, 25.91], [0.0, -2.45, 25.91], [-4.24, -4.9, 25.91], [-2.12, -6.12, 25.91], [-4.17, -7.33, 28.03], [-2.16, -3.72, 28.04], [0.08, -2.42, 29.73], [-2.15, -1.31, 30.03], [-2.17, -6.0, 30.28], [-4.28, -4.84, 30.29], [-0.48, -2.8, 32.31], [0.06, -14.66, 7.15], [2.06, -8.61, 8.84], [4.22, -9.81, 8.83], [0.06, -12.21, 8.98], [2.13, -13.46, 8.97], [6.35, -11.03, 11.05], [2.13, -11.01, 11.01], [4.24, -9.8, 13.14], [2.12, -8.57, 13.14], [2.12, -13.47, 13.14], [0.0, -12.25, 13.14], [0.0, 0.0, 15.27], [2.12, -11.02, 15.27], [2.12, -8.57, 17.4], [4.24, -9.8, 17.4], [0.0, -12.25, 17.4], [2.12, -13.47, 17.4], [0.0, 0.0, 19.52], [2.12, -11.02, 19.52], [4.24, -9.8, 21.65], [2.12, -8.57, 21.65], [2.12, -13.47, 21.65], [0.0, -12.25, 21.65], [0.0, 0.0, 23.78], [2.12, -11.02, 23.78], [2.12, -8.57, 25.91], [4.24, -9.8, 25.91], [0.0, -12.25, 25.91], [2.12, -13.47, 25.91], [0.01, -14.64, 28.03], [2.11, -11.03, 28.01], [4.32, -9.89, 30.11], [2.22, -8.58, 30.1], [2.07, -13.47, 30.17], [-0.06, -12.21, 30.22], [2.22, -10.99, 32.03], [3.29, -9.37, 53.29], [-1.61, -9.7, 53.3], [1.83, -7.82, 53.31], [1.55, -7.02, 51.94], [-1.33, -10.51, 51.94], [0.11, -11.21, 51.9], [2.51, -5.67, 51.79], [4.07, -8.17, 51.79], [1.62, -7.96, 50.58], [-1.4, -9.56, 50.58], [3.29, -9.37, 50.11], [0.11, -8.76, 49.24], [1.76, -5.29, 48.82], [4.82, -8.56, 48.82], [-1.62, -11.28, 47.5], [1.84, -6.24, 47.5], [3.29, -6.92, 47.5], [-0.63, -10.01, 47.5], [0.85, -7.51, 47.5], [4.84, -8.53, 46.16], [1.73, -5.31, 46.16], [0.11, -8.76, 45.84], [-3.07, -8.15, 44.88], [-1.45, -9.6, 44.57], [1.67, -7.92, 44.57], [1.56, -7.0, 43.22], [-1.35, -10.52, 43.22], [0.11, -11.21, 43.22], [2.55, -5.72, 43.22], [4.03, -8.12, 43.22], [1.66, -7.92, 41.87], [-1.45, -9.6, 41.87], [-3.07, -8.15, 41.55], [0.11, -8.76, 40.59], [1.73, -5.32, 40.28], [4.85, -8.53, 40.28], [-1.62, -11.28, 38.93], [1.84, -6.24, 38.93], [3.29, -6.92, 38.93], [-0.63, -10.01, 38.93], [0.85, -7.51, 38.93], [4.8, -8.58, 37.61], [1.77, -5.25, 37.61], [0.13, -8.76, 37.28], [-3.12, -7.97, 36.32], [-1.5, -9.39, 36.03], [1.6, -7.9, 35.91], [1.62, -6.92, 34.61], [-1.24, -10.38, 34.79], [0.32, -10.79, 34.97], [2.48, -5.55, 34.73], [4.3, -8.1, 34.77], [2.12, -7.72, 33.28], [-1.55, -9.78, 33.3], [-3.25, -8.17, 32.97], [-3.07, -3.25, 53.29], [4.75, -10.93, 53.3], [1.83, -12.72, 53.31], [1.55, -11.92, 51.94], [5.03, -11.73, 51.94], [0.11, -1.41, 51.9], [2.51, -10.57, 51.79], [-2.3, -2.05, 51.79], [1.62, -12.86, 50.58], [4.96, -10.79, 50.58], [-3.07, -3.25, 50.11], [0.11, -13.66, 49.24], [1.76, -10.18, 48.82], [-1.54, -2.44, 48.82], [-1.62, -1.49, 47.5], [1.84, -11.13, 47.5], [3.29, -11.82, 47.5], [5.73, -11.23, 47.5], [0.85, -12.41, 47.5], [-1.52, -2.41, 46.16], [1.73, -10.21, 46.16], [0.11, -13.66, 45.84], [3.29, -9.37, 44.88], [4.91, -10.83, 44.57], [1.67, -12.81, 44.57], [1.56, -11.9, 43.22], [5.02, -11.75, 43.22], [0.11, -1.41, 43.22], [2.55, -10.62, 43.22], [-2.33, -2.0, 43.22], [1.66, -12.82, 41.87], [4.91, -10.82, 41.87], [3.29, -9.37, 41.55], [0.11, -13.66, 40.59], [1.73, -10.21, 40.28], [-1.51, -2.41, 40.28], [-1.62, -1.49, 38.93], [1.84, -11.13, 38.93], [3.29, -11.82, 38.93], [5.73, -11.23, 38.93], [0.85, -12.41, 38.93], [-1.57, -2.45, 37.6], [1.8, -10.14, 37.62], [0.07, -13.71, 37.28], [3.31, -9.36, 36.22], [4.98, -10.79, 35.88], [1.64, -12.86, 36.11], [1.52, -11.9, 34.82], [4.68, -11.51, 34.4], [-0.08, -1.25, 34.25], [2.78, -10.86, 34.74], [-2.4, -2.04, 34.28], [1.4, -12.79, 33.48], [4.59, -10.44, 33.13], [4.18, -8.31, 32.59], [-3.07, -8.15, 53.29], [-1.61, -4.8, 53.3], [-4.53, -6.59, 53.31], [-4.82, -5.79, 51.94], [-1.33, -5.61, 51.94], [0.11, -6.31, 51.9], [-3.86, -4.45, 51.79], [-2.3, -6.95, 51.79], [1.62, -3.06, 50.58], [-1.4, -4.66, 50.58], [-3.07, -8.15, 50.11], [0.11, -3.86, 49.24], [-4.61, -4.06, 48.82], [-1.54, -7.34, 48.82], [-1.62, -6.39, 47.5], [-4.53, -5.01, 47.5], [-3.07, -5.69, 47.5], [-0.63, -5.11, 47.5], [0.85, -2.61, 47.5], [-1.52, -7.31, 46.16], [-4.63, -4.09, 46.16], [0.11, -3.86, 45.84], [-3.07, -3.25, 44.88], [-1.45, -4.7, 44.57], [1.67, -3.02, 44.57], [-4.8, -5.77, 43.22], [-1.35, -5.62, 43.22], [0.11, -6.31, 43.22], [-3.81, -4.5, 43.22], [-2.33, -6.9, 43.22], [1.66, -3.02, 41.87], [-1.45, -4.7, 41.87], [-3.07, -3.25, 41.55], [0.11, -3.86, 40.59], [-4.63, -4.09, 40.28], [-1.51, -7.3, 40.28], [-1.62, -6.39, 38.93], [-4.53, -5.01, 38.93], [-3.07, -5.69, 38.93], [-0.63, -5.11, 38.93], [0.85, -2.61, 38.93], [-1.52, -7.3, 37.59], [-4.55, -4.05, 37.6], [0.06, -3.89, 37.29], [-3.06, -3.22, 36.22], [-1.37, -4.7, 35.84], [1.45, -2.93, 35.99], [-5.05, -5.69, 34.64], [-1.38, -5.6, 34.47], [0.11, -6.33, 34.25], [-4.0, -4.45, 34.72], [-2.31, -6.95, 34.52], [1.62, -3.03, 33.39], [-1.77, -4.68, 33.2], [-3.66, -3.42, 32.92]], "largest_force_eV_per_A": 0.057}, "notes_on_the_results": {"warnings": ["Alone, the slab of SrCuAs has states deep in its gap, as a face that isn't fully reconstructed does. Its bare levels, the dipole and the work may therefore be far from a real surface's, and so may the line-up where the crystals hardly bond.", "The joined cell has next to no gap in r²SCAN, so the offsets depend on how the states there are filled.", "The joined cell has rearranged, moving an atom of Sr in SrCuAs by 1.9 Å and an atom of Lu in Lu₂Si₂O₇ by 1.4 Å, and another search could end elsewhere."]}, "run_times": ["structure search with the learned potential PET-MAD and D3 (273 atoms): 843 s on 16 vCPUs (AMD EPYC).", "r²SCAN+rVV10 potentials and edges of a bulk crystal in our DFT code (6 atoms): 8 s on 16 vCPUs (AMD EPYC).", "HSE06 band edges of a bulk crystal in our DFT code (6 atoms): 10 s on 16 vCPUs (AMD EPYC).", "r²SCAN+rVV10 potentials and edges of a bulk crystal in our DFT code (11 atoms): 4 s on 16 vCPUs (AMD EPYC).", "HSE06 band edges of a bulk crystal in our DFT code (11 atoms): 17 s on 16 vCPUs (AMD EPYC).", "r²SCAN+rVV10 relaxation of a slab in our DFT code, 4 runs (108 to 273 atoms): 724 to 18,830 s each on 16 vCPUs (Intel Xeon).", "r²SCAN+rVV10 single point of a slab in our DFT code (273 atoms): 2,357 s on 60 vCPUs (Intel Xeon).", "r²SCAN+rVV10 single point of a slab in our DFT code, 2 runs (108 to 165 atoms): 543 to 989 s each on 16 vCPUs (Intel Xeon)."]}